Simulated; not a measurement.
{"formula": "AlPoCl", "space_group": "Pnnm", "property": "band gap", "method": {"name": "HSE06, without phonons or spin–orbit coupling, but for the values that name the coupling", "program": "dft", "known_error": "We have no test against measurement on compounds of Po or At, and in our tests on 56 of Tl, Pb or Bi, HSE06 without spin–orbit coupling missed the measured gap by 0.5 eV on average, and was usually too wide."}, "notes": ["The change that spin–orbit coupling makes to the gap is from HSE06 made self-consistent with it.", "In our tests on 16 gaps under 4 eV, HSE06 with the coupling was 0.2 eV narrower than measured on average, and it can be 1 eV narrower in an ionic crystal.", "The remaining notes are on the crystal's structure and ground state.", "Nearly all the compounds of Po from which the hull is built are copies of like elements' compounds, so a missing competing phase is likelier than usual."], "structure": {"cell": {"a": 5.969, "b": 14.698, "c": 4.211}, "sites": [["Al", "4g", 0.0298, 0.1828, 0], ["Po", "4g", 0.243, 0.3474, 0], ["Cl", "4g", 0.2613, 0.0719, 0]], "relaxed_in": "r²SCAN+rVV10", "starting_structure": "a guess, made by putting other elements into another crystal's structure, with its cell estimated from like compounds, by learned potentials and a fit to DFT's volumes"}, "values": {"band_gap_eV": 3.03, "gap_type": "direct", "valence_top_at": "Γ", "conduction_bottom_at": "Γ", "least_direct_gap_eV": 3.03, "band_gap_with_spin_orbit_eV": 2.39, "least_direct_gap_with_spin_orbit_eV": 2.39}, "ground_state": {"method": "r²SCAN+rVV10", "program": "dft", "energy_above_hull_meV_per_atom": 5, "band_gap_eV": 2.73, "band_gap_with_spin_orbit_eV": 2.15, "magnetic_order": "none"}, "run_times": {"this_property": ["HSE06 single point with band energies (12 atoms, 24 k-points, bands at 4 k-points): 18 s on 16 vCPUs (AMD EPYC).", "HSE06 single point (12 atoms, 12 k-points): 10 s on 16 vCPUs (AMD EPYC).", "HSE06+SOC single point (12 atoms, 12 k-points): 3.6 min on 16 vCPUs (Intel Xeon).", "Together these used 65 vCPU-minutes."]}}